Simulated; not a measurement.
{"formula": "Fr2NaInBr6", "space_group": "Fm-3m", "property": "band gap", "method": {"name": "HSE06, without phonons or spin–orbit coupling, but for the values that name the coupling", "program": "dft", "known_error": "In our tests on 31 oxides and halides of Zn, Cd, Ga, In, Ge, Sn or Sb, HSE06's gap was nearly always narrower than the measured one, by 0.55 eV on average."}, "notes": ["The change that spin–orbit coupling makes to the gap is from HSE06 made self-consistent with it.", "The remaining notes are on the crystal's structure and ground state.", "Nearly all the compounds of Fr from which the hull is built are copies of like elements' compounds, so a missing competing phase is likelier than usual."], "values": {"band_gap_eV": 3.08, "gap_type": "direct", "valence_top_at": "Γ", "conduction_bottom_at": "Γ", "least_direct_gap_eV": 3.08, "band_gap_with_spin_orbit_eV": 2.96, "least_direct_gap_with_spin_orbit_eV": 2.96}, "structure": {"cell": {"a": 11.105}, "sites": [["Fr", "8c", 0.25, 0.25, 0.25], ["Na", "4a", 0, 0, 0], ["In", "4b", 0.5, 0.5, 0.5], ["Br", "24e", 0.2588, 0, 0]], "relaxed_in": "r²SCAN+rVV10", "starting_structure": "a guess, made by putting other elements into another crystal's structure, with its cell estimated from like compounds, by learned potentials and a fit to DFT's volumes"}, "ground_state": {"method": "r²SCAN+rVV10", "program": "dft", "energy_above_hull_meV_per_atom": 0, "band_gap_eV": 2.45, "band_gap_with_spin_orbit_eV": 2.35, "magnetic_order": "none"}, "run_times": {"this_property": ["HSE06 single point with band energies (10 atoms, 3×3×3 k-mesh, bands at 3 k-points): 30 s on 16 vCPUs (Intel Xeon).", "HSE06 single point (10 atoms, 16 k-points): 11 s on 16 vCPUs (Intel Xeon).", "HSE06+SOC single point (10 atoms, 16 k-points): 98 s on 32 vCPUs (Intel Xeon).", "Together these used 63 vCPU-minutes."]}}